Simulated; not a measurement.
{"series": "The size of In on a site of Zn in crystals with a gap, at the charge +1", "what_changes": "the host", "about": "These values are gathered from the members' own records, and the series may have further members that aren't given here. A pair of members is compared in the methods that have both. The methods disagree on it if two put it in opposite orders, each by more than any stated margin, and it's otherwise too close to tell if one is within that margin. Signs are counted likewise. A percentage is null where the mean size is within the margin. Agreement between methods doesn't show that they're right.", "quantities": [{"quantity": "the relaxation volume with the Fermi level tied to the conduction band's edge, in Å³", "methods_and_checks": ["Plane-wave PAW DFT, from supercells' stresses, with each method on its own lattice. Against measurements, and as a share of their mean size, HSE06 missed the volumes of 12 dopants in Si, Ge, GaAs and diamond by 20% on average, the pressure shifts of 16 levels in Si, Ge, GaAs and InP by 19%, and the traceless dipoles of 6 defects in Si and diamond by 26%, with every clear sign right. Most of those levels' shifts are largely the band's own. No other host was checked, and so no oxide or nitride."], "members": [{"member": "crystalline InGaZnO4 with Ga and Zn ordered", "HSE06": 12.5, "DD-r²SCAN": 12.2, "r²SCAN": 12.3}, {"member": "wurtzite ZnO", "HSE06": 11.1, "DD-r²SCAN": 10.9, "r²SCAN": 10.8}, {"member": "zinc-blende ZnSe", "HSE06": 25.6, "DD-r²SCAN": 25.4, "r²SCAN": 25.5}], "agreement": {"margin": 0.7, "all methods": {"on_each_member's_sign": {"agree": 3, "disagree": 0}, "on_each_pair's_order": {"agree": 3, "disagree": 0}}, "DD-r²SCAN against HSE06": {"on_each_member's_sign": {"agree": 3, "disagree": 0}, "on_each_pair's_order": {"agree": 3, "disagree": 0}, "mean_difference": -0.233, "mean_absolute_difference_as_percent_of_the_mean_size": 1.4, "mean_absolute_difference_in_changes_between_members_as_percent_of_their_mean_size": 0.7}, "r²SCAN against HSE06": {"on_each_member's_sign": {"agree": 3, "disagree": 0}, "on_each_pair's_order": {"agree": 3, "disagree": 0}, "mean_difference": -0.2, "mean_absolute_difference_as_percent_of_the_mean_size": 1.2, "mean_absolute_difference_in_changes_between_members_as_percent_of_their_mean_size": 1.4}}}]}